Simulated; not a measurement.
{"formula": "Cs3GaGe2O7", "space_group": "C2/c", "property": "effective masses", "method": {"name": "r²SCAN without spin–orbit coupling or phonons, as the bare bands' conductivity masses, averaged over each edge's carriers at 300 K", "program": "The DFT code and BoltzTraP2 26.3.1", "known_error": "We have no test on bands as narrow as its holes', whose masses depend strongly on the functional, and whose real carriers often hop as small polarons, while in our tests the electrons' masses of 12 semiconductors were 8% off HSE06's."}, "notes": ["A carrier's mass is the harmonic mean over directions.", "The distance to the next band is the least at one k-point, among the states within 0.1 eV of the edge.", "The remaining notes are on the crystal's structure and ground state.", "The gap in r²SCAN is typically 20 to 30% too narrow, by our tests."], "structure": {"cell": {"a": 9.712, "b": 17.292, "c": 7.687, "beta": 126.59}, "sites": [["Cs", "4e", 0, 0.0119, 0.25], ["Cs", "8f", 0.212, 0.1954, 0.7309], ["Ga", "4e", 0, 0.4411, 0.25], ["Ge", "8f", 0.1646, 0.4005, 0.7409], ["O", "4e", 0, 0.6416, 0.25], ["O", "8f", 0.1086, 0.3745, 0.4833], ["O", "8f", 0.1402, 0.1364, 0.0553], ["O", "8f", 0.1646, 0.4974, 0.2596]], "relaxed_in": "r²SCAN", "starting_structure": "a guess, made by putting other elements into another crystal's structure, and relaxing or resizing it with learned potentials"}, "values": {"electron_mass_mₑ": 0.44, "electron_masses_by_direction_mₑ": {"at 12° from c": 0.41, "along b": 0.45, "at 12° from the normal to the bc plane": 0.47}, "electron_density_of_states_mass_mₑ": 0.44, "effective_density_of_conduction_states_at_300_K_per_cm3": 7.2e+18, "conduction_bottom_at": "Γ", "distance_to_the_next_conduction_band_eV": 1.76, "hole_mass_mₑ": 16, "hole_masses_by_direction_mₑ": {"at 17° from the normal to the bc plane": 7.7, "along b": 25, "at 17° from c": 47}, "hole_density_of_states_mass_mₑ": 15, "effective_density_of_valence_states_at_300_K_per_cm3": 1.4e+21, "valence_top_at": "Γ", "distance_to_the_next_valence_band_eV": 0.0}, "ground_state": {"method": "r²SCAN", "program": "dft", "energy_above_hull_meV_per_atom": 0, "magnetic_order": "none"}, "run_times": {"this_property": ["r²SCAN single point with band energies, 5 runs (26 atoms, 3×3×3 k-mesh): from 20 s (bands at 39 k-points) to 55 s (bands at 191 k-points) on 16 vCPUs (Intel Xeon), summing to 3.4 min.", "BoltzTraP2, band interpolation and Boltzmann transport (26 atoms, 9 bands, 342 irreducible k-points): 5 s on 4 vCPUs (AMD EPYC).", "Together these used 54 vCPU-minutes."]}}